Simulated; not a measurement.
{"series": "On chlorinated monoclinic HfO₂(-111), with 9.2 Cl per nm², one Hf atom takes one NMe₃ after another", "what_changes": "their number", "about": "These values are gathered from the members' own records, and the series may have further members that aren't given here. A pair of members is compared in the methods that have both. The methods disagree on it if two put it in opposite orders, each by more than any stated margin, and it's otherwise too close to tell if one is within that margin. Signs are counted likewise. A percentage is null where the mean size is within the margin. Agreement between methods doesn't show that they're right.", "quantities": [{"quantity": "the energy to take up the last ligand, in eV", "methods_and_checks": ["A model of a step in thermal atomic layer etching. Materials and reagents are varied systematically, so this pair needn't be a known or workable etch. Each value is the energy of its equation's right side less the left, so a large positive one is a very unfavourable step. What isn't in square brackets is a gas. Each gas is the one written molecule, though some would condense or form dimers, as those of Al and Ga do strongly. Plane-wave PAW DFT, with no zero-point terms. Learned potentials proposed the structures, r²SCAN+rVV10 converged them, and any other method is a single point on those. RPBE has no dispersion term, so can put a state that dispersion binds, as it does a large adsorbed molecule, far too high. This sort of step hasn't been checked against measurements on surfaces. With two or more ligands on the atom, one search alone can miss a far lower form. "], "members": [{"member": "1", "note": "[surface] + NMe₃ → [Hf with 1 NMe₃]. It starts from a rebuilt surface, 0.76 eV below the prepared one in r²SCAN+rVV10, in which the Hf atom has already come out onto the surface, 3.2 Å from its site, and has 5 Cl and 1 O as neighbours. Some O and Cl have also changed sites. With 1 NMe₃, 1 of the surface's own O has changed site. That state's energy includes this, on which the methods can differ much. With 1 NMe₃, the Hf atom has moved 4.0 Å from its place in the rebuilt surface, and is already partly removed. NMe₃ is trimethylamine. Its own record lists a doubt.", "r²SCAN+rVV10": -0.64, "HSE06-D3(BJ)": -0.56, "rev-vdW-DF2": -0.58, "RPBE": -0.17, "ωB97M-V": -0.61}, {"member": "2", "note": "[Hf with 1 NMe₃] + NMe₃ → [Hf with 2 NMe₃]. It starts from a rebuilt surface, 0.76 eV below the prepared one in r²SCAN+rVV10, in which the Hf atom has already come out onto the surface, 3.2 Å from its site, and has 5 Cl and 1 O as neighbours. Some O and Cl have also changed sites. With 1 NMe₃, 1 of the surface's own O has changed site. That state's energy includes this, on which the methods can differ much. With 1 NMe₃, the Hf atom has moved 4.0 Å from its place in the rebuilt surface, and is already partly removed. With 2 NMe₃, 1 of the surface's own O has changed site. That state's energy includes this, on which the methods can differ much. With 2 NMe₃, the Hf atom has moved 5.6 Å from its place in the rebuilt surface, and is already partly removed. NMe₃ is trimethylamine. By a learned potential, the surface with 2 NMe₃ on its Hf atom is metastable by about 0.2 eV. Its own record lists a doubt.", "r²SCAN+rVV10": -0.61, "HSE06-D3(BJ)": -0.58, "rev-vdW-DF2": -0.57, "RPBE": 0.14, "ωB97M-V": -0.73}], "agreement": {"margin": 0.03, "all methods but RPBE": {"on_each_member's_sign": {"agree": 2, "disagree": 0}, "on_each_pair's_order": {"agree": 0, "disagree": 0, "too_close_to_tell": 1}}, "all methods": {"on_each_member's_sign": {"agree": 1, "disagree": 1}, "on_each_pair's_order": {"agree": 0, "disagree": 1}}, "HSE06-D3(BJ) against r²SCAN+rVV10": {"on_each_member's_sign": {"agree": 2, "disagree": 0}, "on_each_pair's_order": {"agree": 0, "disagree": 0, "too_close_to_tell": 1}, "mean_difference": 0.055, "mean_absolute_difference_as_percent_of_the_mean_size": 8.8, "mean_absolute_difference_in_changes_between_members_as_percent_of_their_mean_size": 166.7}, "rev-vdW-DF2 against r²SCAN+rVV10": {"on_each_member's_sign": {"agree": 2, "disagree": 0}, "on_each_pair's_order": {"agree": 0, "disagree": 0, "too_close_to_tell": 1}, "mean_difference": 0.05, "mean_absolute_difference_as_percent_of_the_mean_size": 8.0, "mean_absolute_difference_in_changes_between_members_as_percent_of_their_mean_size": 66.7}, "ωB97M-V against r²SCAN+rVV10": {"on_each_member's_sign": {"agree": 2, "disagree": 0}, "on_each_pair's_order": {"agree": 0, "disagree": 0, "too_close_to_tell": 1}, "mean_difference": -0.045, "mean_absolute_difference_as_percent_of_the_mean_size": 12.0, "mean_absolute_difference_in_changes_between_members_as_percent_of_their_mean_size": 500.0}, "RPBE against r²SCAN+rVV10": {"on_each_member's_sign": {"agree": 1, "disagree": 1}, "on_each_pair's_order": {"agree": 0, "disagree": 0, "too_close_to_tell": 1}, "mean_difference": 0.61, "mean_absolute_difference_as_percent_of_the_mean_size": 97.6, "mean_absolute_difference_in_changes_between_members_as_percent_of_their_mean_size": 933.3}}}, {"quantity": "the energy for the atom to leave with its ligands, in eV", "methods_and_checks": ["A model of a step in thermal atomic layer etching. Materials and reagents are varied systematically, so this pair needn't be a known or workable etch. Each value is the energy of its equation's right side less the left, so a large positive one is a very unfavourable step. What isn't in square brackets is a gas. Each gas is the one written molecule, though some would condense or form dimers, as those of Al and Ga do strongly. Plane-wave PAW DFT, with no zero-point terms. Learned potentials proposed the structures, r²SCAN+rVV10 converged them, and any other method is a single point on those. RPBE has no dispersion term, so can put a state that dispersion binds, as it does a large adsorbed molecule, far too high. This sort of step hasn't been checked against measurements on surfaces. With two or more ligands on the atom, one search alone can miss a far lower form. "], "members": [{"member": "1", "note": "[Hf with 1 NMe₃] → [vacancy] + HfCl₄(NMe₃). It starts from a rebuilt surface, 0.76 eV below the prepared one in r²SCAN+rVV10, in which the Hf atom has already come out onto the surface, 3.2 Å from its site, and has 5 Cl and 1 O as neighbours. Some O and Cl have also changed sites. With 1 NMe₃, 1 of the surface's own O has changed site. That state's energy includes this, on which the methods can differ much. With 1 NMe₃, the Hf atom has moved 4.0 Å from its place in the rebuilt surface, and is already partly removed. Around the vacancy, 1 of the surface's own O has changed site. That state's energy includes this, on which the methods can differ much. Its own record lists a doubt.", "r²SCAN+rVV10": 1.83, "HSE06-D3(BJ)": 2.05, "rev-vdW-DF2": 1.49, "ωB97M-V": 1.97}, {"member": "2", "note": "[Hf with 2 NMe₃] → [vacancy] + HfCl₄(NMe₃)₂. It starts from a rebuilt surface, 0.76 eV below the prepared one in r²SCAN+rVV10, in which the Hf atom has already come out onto the surface, 3.2 Å from its site, and has 5 Cl and 1 O as neighbours. Some O and Cl have also changed sites. With 2 NMe₃, 1 of the surface's own O has changed site. That state's energy includes this, on which the methods can differ much. With 2 NMe₃, the Hf atom has moved 5.6 Å from its place in the rebuilt surface, and is already partly removed. Around the vacancy, 1 of the surface's own O has changed site. That state's energy includes this, on which the methods can differ much. By a learned potential, the surface with 2 NMe₃ on its Hf atom is metastable by about 0.2 eV. Its own record lists a doubt.", "r²SCAN+rVV10": 1.61, "HSE06-D3(BJ)": 1.88, "rev-vdW-DF2": 1.37, "ωB97M-V": 1.76}]}, {"quantity": "the energy of the whole removal from this site, in eV", "methods_and_checks": ["A model of a step in thermal atomic layer etching. Materials and reagents are varied systematically, so this pair needn't be a known or workable etch. Each value is the energy of its equation's right side less the left, so a large positive one is a very unfavourable step. What isn't in square brackets is a gas. Each gas is the one written molecule, though some would condense or form dimers, as those of Al and Ga do strongly. Plane-wave PAW DFT, with no zero-point terms. Learned potentials proposed the structures, r²SCAN+rVV10 converged them, and any other method is a single point on those. RPBE has no dispersion term, so can put a state that dispersion binds, as it does a large adsorbed molecule, far too high. This sort of step hasn't been checked against measurements on surfaces. With two or more ligands on the atom, one search alone can miss a far lower form. "], "members": [{"member": "1", "note": "[surface] + NMe₃ → [vacancy] + HfCl₄(NMe₃). It starts from a rebuilt surface, 0.76 eV below the prepared one in r²SCAN+rVV10, in which the Hf atom has already come out onto the surface, 3.2 Å from its site, and has 5 Cl and 1 O as neighbours. Some O and Cl have also changed sites. Around the vacancy, 1 of the surface's own O has changed site. That state's energy includes this, on which the methods can differ much. Its own record lists a doubt.", "r²SCAN+rVV10": 1.18, "HSE06-D3(BJ)": 1.49, "rev-vdW-DF2": 0.91, "ωB97M-V": 1.36}, {"member": "2", "note": "[surface] + 2 NMe₃ → [vacancy] + HfCl₄(NMe₃)₂. It starts from a rebuilt surface, 0.76 eV below the prepared one in r²SCAN+rVV10, in which the Hf atom has already come out onto the surface, 3.2 Å from its site, and has 5 Cl and 1 O as neighbours. Some O and Cl have also changed sites. Around the vacancy, 1 of the surface's own O has changed site. That state's energy includes this, on which the methods can differ much. Its own record lists a doubt.", "r²SCAN+rVV10": 0.36, "HSE06-D3(BJ)": 0.74, "rev-vdW-DF2": 0.23, "ωB97M-V": 0.42}]}]}